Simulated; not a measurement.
{"material": "Pm-3m SmRh(111) on Fm-3m Li₂Se(111)", "family": "metals on semiconductors and insulators", "design": {"substrate": "Li2Se", "film": "SmRh", "fit": 1}, "method": "One abrupt interface between two stoichiometric slabs in vacuum, at 0 K, with the film strained to the substrate. Indices are on the axes of each space group's standard setting. Each crystal was relaxed beforehand in r²SCAN+rVV10 in VASP. The learned potential PET-MAD ranked its faces and endings, and with D3 chose the arrangement, and but for magnetic metals and some other magnets set the film's thinning and inner displacements and each slab's far face, which DFT holds as they are. r²SCAN+rVV10 in our DFT code (PAW, 480 eV, dipole correction) relaxed up to 6 Å on each side of the interface, and the same atoms of each slab alone, for up to three pairs of endings. The values are those of the pair with the highest work of separation less the cost of its two cuts, which is the potential's less what the bare slabs gain in DFT. Band edges are those of the unstrained bulk crystals in HSE06, plus any spin–orbit shift from r²SCAN in VASP, lined up by the atoms' potentials in each slab's middle, and followed to the interface along any field there.", "check_against_measurements": {"summary": "The barriers were compared with published measurements on 249 pairs, whatever face was measured and with a pair's two barriers related by its measured gap, and were 0.45 eV off for electrons and 0.53 for holes (root mean square), with the largest misses on wide gaps. Their differences between two substrates under one metal beat predicting none, though for electrons only narrowly without the gaps of over 5 eV, but those between two metals on one substrate didn't: they were 0.44 eV off against 0.38, though 70% of those measured at 0.2 eV or more had the right sign. The works were compared with those of 62 pairs, mostly from liquid drops on ceramics or glass and then raised by 28% (the median by which the solid metals' calculated surface energies exceed their liquids' measured surface tensions), and were 0.76 J/m² too high on average, most of all on nitrides, SiC and diamond, and their differences were worse than predicting none (1.04 against 0.54 J/m²). The dipole is unchecked. Where two metals' barriers were calculated to differ by 0.65 eV or more, the measured difference was typically a third of that, so a ranking of metals is the calculation's, and may not hold in real contacts. The 25 electron barriers that were calculated at 0.6 eV or less, with 1.5 eV or more for holes, were 0.5 eV too low on average. About a fifth of the library was added after this comparison: most of its magnets, ordered alloys and semimetals, every crystal of over 24 atoms, and those with Pr, Nd or a noble gas. Eleven electron barriers with those metals, seven of them Cr's, were then 0.77 eV off, or 0.43 without Cr on BN, which was 2.2 eV too low. Three more were stopped unfinished.", "properties": {"electron barrier": {"bar": "missed, with an error in a change of substrate of 0.63 eV, against a bar of 0.40 and 1.31 for predicting no change", "least_change_taken_as_resolved": "0.65 eV"}, "hole barrier": {"bar": "missed, with an error in a change of substrate of 0.80 eV, against a bar of 0.40 and 1.71 for predicting no change", "least_change_taken_as_resolved": "0.8 eV"}}, "failed": {"a barrier's change between two metals on one substrate": "an error of 0.44 eV, against a bar of 0.40 and 0.38 for predicting no change", "work of separation": "an error in a change of 1.04 J/m², against a bar of 0.45 and 0.54 for predicting no change"}}, "known_limit": "Against measurements of liquid metals on crystals with a gap, this method's works of separation did worse than predicting no change. They are those of ideal, clean faces, and can be many times the measured ones, above all on diamond, SiC and nitrides. Where our DFT code holds a lanthanide's 4f shell in the core, it uses pslibrary's PAW files with an added f projector. That projector was set by agreement with VASP, so a repeat in VASP isn't wholly independent. Our DFT code often warns that a k-mesh, which is shifted off Γ, lacks the crystal's symmetry. For 107 bulk crystals with that warning, the HSE06 gaps were within 0.1 eV of VASP's. Its effect on the slabs is untested.", "warnings": ["The 4f electrons of Sm are held in the core, as for a trivalent atom, by pslibrary's PAW files with an added f projector that was set by agreement with VASP.", "Nothing tests how far the two crystals would react in time, or whether this interface could be grown. Other faces, endings or oxygen contents can give very different values."], "caution": "Some of these results are doubtful; see the notes after them.", "substrate": {"formula": "Li2Se", "space_group": "Fm-3m", "lattice_lengths_A": [5.954, 5.954, 5.954], "face": "(111)", "cells_in_the_ending": 1, "outer_planes_before_relaxing": "Li, Se at 0.9 Å, Li at 1.7 Å", "on_the_relaxed_bare_face": "each element's outermost atom lies at a depth of 0.0 Å for Li and 0.7 Å for Se", "hse06_gap_eV": 3.68, "r2scan_rvv10_gap_without_spin_orbit_coupling_eV": 3.4, "spin_orbit_coupling_included": true, "bare_ionisation_energy_eV": 4.91, "bare_electron_affinity_eV": 1.23}, "film": {"formula": "SmRh", "space_group": "Pm-3m", "lattice_lengths_A": [3.468, 3.468, 3.468], "face": "(111)", "cells_in_the_ending": 1, "outer_planes_before_relaxing": "Rh, Sm at 1.0 Å, Rh at 2.0 Å", "on_the_relaxed_bare_face": "each element's outermost atom lies at a depth of 0.0 Å for Rh and 0.3 Å for Sm", "note": "The lattice lengths are the unstrained crystal's, and the bare levels the strained film's.", "bare_work_function_eV": 3.77}, "fit": "3 cells of SmRh(111) on 4 of Li₂Se(111), with [11-2] along [10-1], in 61.4 Å² and 108 atoms; the film is strained by −0.9% and −0.9% in the plane and +1.1% along its normal", "values": {"electron_barrier_eV": 0.94, "hole_barrier_eV": 2.74, "work_of_separation_J_per_m2": 0.96, "shortest_distance_across_A": 2.53, "interface_dipole_eV": 1.6}, "standard_errors": {}, "definitions": {"electron_barrier_eV": "The substrate's conduction edge less the Fermi level.", "hole_barrier_eV": "The Fermi level less the substrate's valence edge.", "work_of_separation_J_per_m2": "The energy to part the interface into two relaxed slabs, with the film still strained.", "shortest_distance_across_A": "The shortest distance between an atom of the substrate and one of the film.", "interface_dipole_eV": "How far joining raises the film's levels against the substrate's, from where a common vacuum level puts them."}, "search": ["the learned potential PET-MAD, with D3's dispersion, relaxed 32 placings of 2 pairs of endings, and has a work of separation of 1.26 J/m² for this one", "Li₂Se ends, before relaxing and in one cell of its face, in Li, Se at 0.9 Å, Li at 1.7 Å", "SmRh ends, before relaxing and in one cell of its face, in Rh, Sm at 1.0 Å, Rh at 2.0 Å", "the potential has no spin, and was given Y in place of Sm"], "other_endings": ["in the same DFT with SmRh ending in Sm, Rh at 1.0 Å, Sm at 2.0 Å, which ranks 0.25 J/m² behind: electron barrier 0.94 eV, hole barrier 2.74 eV, dipole +0.37 eV and work of separation 0.72 J/m², with a bare work function of 2.54 eV for SmRh and Rh–Li nearest across (its joined cell's furthest atom, of Li, moved 1.57 Å; less sure, for a rearranged joined cell)"], "bonding": "shortest distance across 2.53 Å (Rh–Li, the film's atom first); contacts within 1.17 times their covalent radii and 0.7 Å of both atoms' shortest: Rh–Li 16.3 per nm² at 2.53–3.03 Å, Rh–Se 4.9 per nm² at 2.62–2.69 Å, Sm–Li 14.7 per nm² at 3.08–3.70 Å, Sm–Se 6.5 per nm² at 3.14–3.70 Å", "structure": {"cell_A": [[8.42, 0.0, 0.0], [-4.21, 7.292, 0.0], [0.0, 0.0, 44.8]], "symbols": "Li Se Li Li Se Li Li Se Li Li Se Li Li Se Li Li Se Li Li Se Li Li Se Li Li Se Li Li Se Li Li Se Li Li Se Li Li Se Li Li Se Li Li Se Li Li Se Li Li Se Li Li Se Li Li Se Li Li Se Li Li Se Li Li Se Li Li Se Li Li Se Li Sm Rh Sm Rh Sm Rh Sm Rh Sm Rh Sm Rh Sm Rh Sm Rh Sm Rh Sm Rh Sm Rh Sm Rh Sm Rh Sm Rh Sm Rh Sm Rh Sm Rh Sm Rh", "substrate_atoms": 72, "positions_from_the_learned_potential_A": [[0.0, 0.0, 7.2], [2.11, 1.22, 7.87], [0.0, 2.44, 8.77], [2.1, 1.21, 10.46], [-0.0, 2.43, 11.33], [0.0, 0.0, 12.17], [0.0, 2.43, 13.89], [0.0, 0.0, 14.75], [2.1, 1.22, 15.61], [0.0, 0.0, 17.33], [2.1, 1.22, 18.19], [0.0, 2.43, 19.05], [2.1, 1.22, 20.77], [-0.01, 2.43, 21.66], [4.2, 7.29, 22.43], [-0.08, 2.56, 24.23], [-4.1, 7.27, 25.03], [2.19, 1.32, 25.02], [-2.1, 3.65, 7.2], [0.0, 4.86, 7.87], [-2.1, 6.08, 8.77], [-0.0, 4.86, 10.46], [-2.11, 6.08, 11.33], [-2.1, 3.65, 12.17], [-2.1, 6.08, 13.89], [-2.1, 3.65, 14.75], [0.0, 4.86, 15.61], [-2.1, 3.65, 17.33], [-0.0, 4.86, 18.19], [-2.1, 6.08, 19.05], [-0.0, 4.86, 20.77], [-2.1, 6.08, 21.59], [6.32, 3.63, 22.41], [-1.94, 5.98, 23.99], [-2.09, 3.71, 25.11], [-1.85, 6.0, 26.49], [4.21, 0.0, 7.2], [6.32, 1.22, 7.87], [4.21, 2.44, 8.77], [6.31, 1.21, 10.46], [4.21, 2.43, 11.33], [4.21, 0.0, 12.17], [4.21, 2.43, 13.89], [4.21, 0.0, 14.75], [6.32, 1.22, 15.61], [4.21, 0.0, 17.33], [6.32, 1.22, 18.19], [4.21, 2.43, 19.05], [6.32, 1.22, 20.77], [4.2, 2.44, 21.71], [4.23, 0.01, 22.4], [4.43, 2.31, 24.26], [0.02, 7.24, 25.08], [6.51, 1.22, 26.22], [2.11, 3.65, 7.2], [4.21, 4.86, 7.87], [2.11, 6.08, 8.77], [4.21, 4.86, 10.46], [2.1, 6.08, 11.33], [2.1, 3.65, 12.17], [2.1, 6.08, 13.89], [2.1, 3.65, 14.75], [4.21, 4.86, 15.61], [2.1, 3.65, 17.33], [4.21, 4.86, 18.19], [2.1, 6.08, 19.05], [4.21, 4.86, 20.77], [2.11, 6.07, 21.67], [2.06, 3.66, 22.56], [2.01, 6.08, 24.21], [1.92, 3.7, 25.21], [4.1, 4.8, 25.17], [6.58, 1.18, 37.6], [0.96, 6.04, 36.58], [3.77, 1.18, 35.69], [6.58, 1.18, 34.8], [0.97, 6.04, 33.74], [3.78, 1.18, 32.83], [6.58, 1.2, 31.81], [0.97, 6.02, 30.81], [3.8, 1.13, 29.89], [6.56, 1.19, 28.95], [1.02, 5.97, 27.73], [3.7, 1.22, 27.22], [2.37, 3.61, 37.6], [0.96, 1.18, 36.58], [-0.44, 3.61, 35.69], [2.37, 3.61, 34.8], [0.97, 1.18, 33.74], [-0.43, 3.61, 32.83], [2.36, 3.6, 31.8], [0.98, 1.2, 30.84], [-0.45, 3.63, 29.85], [2.39, 3.62, 28.97], [0.96, 1.23, 27.87], [-0.32, 3.59, 27.1], [-1.84, 6.04, 37.6], [5.17, 3.61, 36.58], [3.77, 6.04, 35.69], [-1.84, 6.04, 34.8], [5.18, 3.61, 33.74], [3.78, 6.04, 32.83], [-1.83, 6.04, 31.82], [5.16, 3.61, 30.84], [3.77, 6.07, 29.94], [-1.86, 6.04, 29.02], [5.13, 3.6, 27.87], [3.77, 6.12, 27.28]], "relaxed_positions_A": [[0.0, 0.0, 7.2], [2.11, 1.22, 7.87], [0.0, 2.44, 8.77], [2.1, 1.21, 10.46], [-0.0, 2.43, 11.33], [0.0, 0.0, 12.17], [0.0, 2.43, 13.89], [0.0, 0.0, 14.75], [2.1, 1.22, 15.61], [0.0, 0.0, 17.33], [2.1, 1.22, 18.19], [0.0, 2.43, 19.05], [2.1, 1.22, 20.77], [0.0, 2.43, 21.63], [4.21, 7.31, 22.49], [-0.01, 2.61, 24.31], [-4.09, 7.3, 25.08], [2.22, 1.31, 25.18], [-2.1, 3.65, 7.2], [0.0, 4.86, 7.87], [-2.1, 6.08, 8.77], [-0.0, 4.86, 10.46], [-2.11, 6.08, 11.33], [-2.1, 3.65, 12.17], [-2.1, 6.08, 13.89], [-2.1, 3.65, 14.75], [0.0, 4.86, 15.61], [-2.1, 3.65, 17.33], [0.0, 4.86, 18.19], [-2.1, 6.08, 19.05], [0.0, 4.86, 20.77], [-2.09, 6.08, 21.59], [6.33, 3.62, 22.46], [-1.9, 6.0, 24.02], [-2.07, 3.72, 25.12], [-1.94, 6.0, 26.58], [4.21, 0.0, 7.2], [6.32, 1.22, 7.87], [4.21, 2.44, 8.77], [6.31, 1.21, 10.46], [4.21, 2.43, 11.33], [4.21, 0.0, 12.17], [4.21, 2.43, 13.89], [4.21, 0.0, 14.75], [6.32, 1.22, 15.61], [4.21, 0.0, 17.33], [6.32, 1.22, 18.19], [4.21, 2.43, 19.05], [6.32, 1.22, 20.77], [4.23, 2.44, 21.63], [4.25, 0.04, 22.44], [4.35, 2.4, 24.26], [0.05, 7.28, 25.08], [6.45, 1.2, 26.27], [2.11, 3.65, 7.2], [4.21, 4.86, 7.87], [2.11, 6.08, 8.77], [4.21, 4.86, 10.46], [2.1, 6.08, 11.33], [2.1, 3.65, 12.17], [2.1, 6.08, 13.89], [2.1, 3.65, 14.75], [4.21, 4.86, 15.61], [2.1, 3.65, 17.33], [4.21, 4.86, 18.19], [2.1, 6.08, 19.05], [4.21, 4.86, 20.77], [2.11, 6.09, 21.62], [2.11, 3.65, 22.5], [2.04, 6.07, 24.22], [2.12, 3.69, 25.0], [4.17, 4.87, 25.22], [6.51, 1.17, 37.93], [0.9, 6.03, 36.91], [3.71, 1.17, 36.02], [6.52, 1.17, 35.13], [0.91, 6.03, 34.08], [3.71, 1.17, 33.16], [6.53, 1.19, 32.05], [0.92, 5.99, 31.03], [3.76, 1.06, 30.09], [6.49, 1.16, 29.04], [0.97, 5.87, 27.76], [3.64, 1.11, 27.37], [2.3, 3.61, 37.93], [0.9, 1.17, 36.91], [-0.5, 3.6, 36.02], [2.31, 3.6, 35.13], [0.91, 1.17, 34.08], [-0.5, 3.6, 33.16], [2.3, 3.59, 32.02], [0.91, 1.2, 31.01], [-0.57, 3.63, 30.06], [2.29, 3.58, 29.15], [0.88, 1.25, 27.95], [-0.56, 3.57, 27.32], [-1.91, 6.04, 37.93], [5.11, 3.6, 36.91], [3.71, 6.03, 36.02], [-1.9, 6.03, 35.13], [5.12, 3.6, 34.08], [3.71, 6.04, 33.16], [-1.91, 6.04, 32.07], [5.08, 3.59, 31.02], [3.7, 6.08, 30.11], [-1.94, 6.02, 29.12], [4.98, 3.54, 27.94], [3.69, 6.08, 27.39]], "largest_force_eV_per_A": 0.055}, "notes_on_the_results": {"warnings": ["The joined cell has rearranged, moving an atom of Li in Li₂Se by 2.3 Å, and another search could end elsewhere."]}, "run_times": ["structure search with the learned potential PET-MAD and D3 (108 atoms): 275 s on 16 vCPUs (AMD EPYC).", "r²SCAN+rVV10 potentials and edges of a bulk crystal in our DFT code (3 atoms): 9 s on 16 vCPUs (AMD EPYC).", "HSE06 band edges of a bulk crystal in our DFT code (3 atoms): 5 s on 16 vCPUs (AMD EPYC).", "r²SCAN+rVV10 relaxation of a slab in our DFT code, 5 runs (36 to 108 atoms): 26 to 385 s each on 16 vCPUs (Intel Xeon).", "r²SCAN+rVV10 single point of a slab in our DFT code, 5 runs (36 to 108 atoms): 71 to 441 s each on 16 vCPUs (Intel Xeon)."]}